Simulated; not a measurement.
{"material": "amorphous Si₆₆Mg₁₈La₁₆ oxide", "family": "silicate, aluminate and oxynitride glasses", "design": {"Al": 0, "Mg": 18, "Sr": 0, "La": 16, "Y": 0, "Sc": 0, "Ta": 0, "Ti": 0, "nitrogen": 0}, "nominal_atomic_percent": {"Si": 24.09, "Mg": 6.57, "La": 5.84, "O": 63.5}, "method": "One small cell of this glass, which a learned potential quenched from the melt. r²SCAN in the DFT code relaxed the atoms without spin, in a cell whose volume the potential had set, and HSE06 was run on the result. A gap lies between a cell's highest filled and lowest empty levels at Γ, so tail and defect states count. The formation energy is from the elements' crystals and O₂ and N₂ molecules, with no correction. The quench is many orders of magnitude faster than any real melt's, and the glass has no hydrogen or pores, so a deposited film may be denser or lighter. This composition may crystallise or unmix when it is really melted.", "check_against_measurements": "None of these values has been checked against measurements.", "atoms_in_the_cell": {"La": 6, "Mg": 5, "O": 52, "Si": 19}, "shows_crystalline_order": false, "formation_energy_ev_per_atom": -3.092, "r2scan_gap_ev": 4.289, "hse06_gap_ev": 5.569, "relaxation": {"converged": true, "steps": 8, "energy_change_ev": -0.12, "largest_force_left_ev_per_angstrom": 0.031}, "structure_from_the_learned_potential": {"cubic_cell_side_angstrom": 10.583, "positions_angstrom": {"La": [[0.62, 9.237, 1.947], [9.967, 5.502, 1.854], [8.076, 3.354, 4.195], [7.515, 6.422, 7.247], [4.296, 3.805, 9.115], [0.914, 1.89, 4.79]], "Mg": [[5.067, 7.503, 3.845], [0.245, 7.35, 7.633], [5.004, 0.712, 7.872], [3.81, 7.797, 7.518], [2.364, 6.512, 3.325]], "O": [[4.626, 1.241, 5.401], [7.878, 4.156, 1.495], [8.658, 6.078, 3.65], [0.592, 0.864, 2.624], [0.709, 5.583, 3.859], [2.06, 10.307, 8.845], [6.889, 7.655, 2.616], [3.265, 4.634, 2.285], [0.762, 6.38, 9.236], [7.527, 4.087, 6.886], [1.546, 8.229, 3.849], [1.215, 1.259, 6.819], [6.105, 2.302, 8.305], [1.7, 5.104, 6.203], [2.84, 7.975, 9.54], [9.504, 0.092, 8.979], [3.695, 6.312, 4.815], [5.458, 5.159, 0.699], [8.948, 1.069, 4.425], [10.153, 3.762, 5.385], [0.795, 2.026, 9.207], [4.598, 9.886, 9.575], [5.726, 7.653, 8.533], [4.924, 9.364, 4.188], [3.739, 3.686, 5.538], [0.115, 9.915, 5.198], [3.304, 2.304, 3.32], [4.061, 7.005, 2.178], [8.976, 8.218, 8.073], [9.761, 1.658, 0.524], [2.577, 10.288, 5.035], [6.629, 8.776, 0.29], [9.99, 3.201, 2.702], [5.829, 3.135, 3.932], [9.146, 8.227, 1.389], [1.343, 6.97, 1.176], [8.79, 2.6, 8.78], [6.964, 10.002, 8.603], [1.52, 2.924, 1.342], [4.428, 9.669, 6.826], [9.899, 6.259, 6.271], [1.765, 8.194, 6.598], [4.0, 5.674, 7.369], [3.372, 1.857, 8.308], [7.728, 6.431, 0.314], [4.028, 2.787, 0.599], [3.151, 5.655, 10.493], [8.582, 8.846, 4.26], [2.5, 9.823, 0.824], [6.729, 7.099, 5.145], [8.412, 10.273, 6.538], [7.012, 4.442, 9.406]], "Si": [[4.212, 10.205, 5.301], [2.994, 9.589, 9.932], [7.402, 3.248, 8.26], [0.256, 5.242, 5.4], [1.876, 1.238, 8.255], [4.06, 5.688, 1.307], [4.452, 2.617, 4.518], [8.512, 9.766, 8.067], [5.978, 8.967, 9.41], [1.923, 6.756, 10.239], [7.822, 7.414, 3.985], [3.075, 3.042, 1.837], [7.046, 4.945, 0.413], [9.078, 10.192, 5.066], [1.521, 9.042, 5.25], [3.316, 5.233, 5.956], [7.616, 7.852, 1.145], [0.136, 2.137, 1.749], [9.846, 1.6, 9.479]]}}, "structure_relaxed_by_dft": {"cubic_cell_side_angstrom": 10.583, "positions_angstrom": {"La": [[0.651, 9.231, 1.981], [10.004, 5.483, 1.844], [8.034, 3.282, 4.088], [7.532, 6.458, 7.197], [4.303, 3.829, 9.123], [0.885, 1.906, 4.798]], "Mg": [[5.062, 7.522, 3.848], [0.279, 7.302, 7.605], [4.983, 0.733, 7.863], [3.776, 7.811, 7.513], [2.371, 6.51, 3.339]], "O": [[4.594, 1.253, 5.385], [7.878, 4.086, 1.518], [8.659, 6.064, 3.607], [0.608, 0.856, 2.625], [0.704, 5.557, 3.828], [2.113, 10.358, 8.848], [6.89, 7.66, 2.601], [3.23, 4.668, 2.273], [0.845, 6.334, 9.19], [7.53, 4.144, 6.974], [1.524, 8.198, 3.88], [1.212, 1.257, 6.819], [6.103, 2.296, 8.279], [1.648, 5.121, 6.181], [2.841, 8.009, 9.518], [9.53, 0.108, 8.954], [3.681, 6.325, 4.837], [5.481, 5.172, 0.821], [8.93, 1.035, 4.438], [10.082, 3.77, 5.351], [0.809, 2.055, 9.184], [4.624, 9.904, 9.589], [5.702, 7.655, 8.511], [4.946, 9.363, 4.227], [3.682, 3.691, 5.547], [0.109, 9.896, 5.22], [3.272, 2.336, 3.314], [4.049, 7.04, 2.193], [9.025, 8.205, 8.121], [9.802, 1.639, 0.513], [2.574, 10.268, 5.021], [6.657, 8.727, 0.258], [10.005, 3.176, 2.697], [5.783, 3.177, 3.954], [9.171, 8.209, 1.39], [1.356, 6.97, 1.143], [8.781, 2.616, 8.823], [6.99, 9.982, 8.603], [1.514, 2.941, 1.325], [4.412, 9.699, 6.841], [9.877, 6.285, 6.226], [1.78, 8.196, 6.614], [3.925, 5.678, 7.387], [3.373, 1.929, 8.256], [7.784, 6.369, 0.367], [4.011, 2.795, 0.593], [3.211, 5.696, 10.478], [8.593, 8.816, 4.257], [2.507, 9.848, 0.826], [6.74, 7.074, 5.107], [8.412, 10.21, 6.539], [6.939, 4.395, 9.487]], "Si": [[4.203, 10.214, 5.307], [3.018, 9.604, 9.949], [7.388, 3.256, 8.307], [0.209, 5.23, 5.368], [1.894, 1.269, 8.237], [4.058, 5.723, 1.329], [4.413, 2.641, 4.523], [8.539, 9.744, 8.078], [5.982, 8.963, 9.394], [1.956, 6.765, 10.218], [7.831, 7.399, 3.952], [3.066, 3.069, 1.831], [7.039, 4.914, 0.477], [9.08, 10.151, 5.07], [1.521, 9.037, 5.263], [3.269, 5.241, 5.962], [7.645, 7.824, 1.142], [0.162, 2.118, 1.746], [9.865, 1.611, 9.472]]}}, "run_times": ["a learned potential's quench at 7 K/ps in LAMMPS, 4 melts to a run, 4 runs (400 atoms): 4,060 to 4,275 s each on 4 vCPUs (AMD EPYC).", "a learned potential's quench of 6 small cells in LAMMPS (77 atoms): 297 s on 4 vCPUs (AMD EPYC).", "r²SCAN relaxation, 6 runs (77 to 82 atoms): 37 to 108 s each on 16 vCPUs (AMD EPYC, Intel Xeon).", "r²SCAN single point, 6 runs (77 to 82 atoms): 7 to 16 s each on 16 vCPUs (Intel Xeon).", "HSE06 single point, 6 runs (77 to 82 atoms): 15 to 29 s each on 16 vCPUs (Intel Xeon)."]}